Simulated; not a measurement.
{"formula": "LiCrP2S6", "space_group": "C2/c", "property": "magnetic ground state among collinear orders", "method": {"name": "r²SCAN+rVV10", "program": "dft", "known_error": "On insulators without a U in our tests, it told rightly whether a magnet has a net moment or is an antiferromagnet in 124 of 135, missed measured ordered moments by 0.4 μB on average, and gave an order to 9 of 22 that really have none. Its competing phases and elements may have used any of our builds. Put on one zero, their energies agreed within 0.13 meV per atom in nine of ten, but about one magnetic run in fifty ended in another state."}, "notes": ["The moments are spins alone, and a site's is that within a sphere whose radius is about 0.4 of its atom's shortest bond.", "Without a U, the gap in r²SCAN+rVV10 of a compound with moments on an open d shell can be several times too narrow."], "caution": "Some of these results are doubtful; see the notes after them.", "structure": {"cell": {"a": 6.778, "b": 10.339, "c": 11.69, "beta": 94.69}, "sites": [["Li", "4e", 0, 0.1508, 0.25], ["Cr", "4e", 0, 0.5126, 0.25], ["P", "8f", 0.1492, 0.1638, 0.7188], ["S", "8f", 0.149, 0.3309, 0.6274], ["S", "8f", 0.1559, 0.3453, 0.1396], ["S", "8f", 0.1947, 0.0043, 0.6241]], "relaxed_in": "r²SCAN+rVV10", "starting_structure": "a guess, made by putting other elements into another crystal's structure, and relaxing or resizing it with learned potentials"}, "values": {"magnetic_order": "antiferromagnetic", "kind_of_order_is_decided_in_this_method": true, "net_moment_μB_per_formula_unit": 0.0, "site_moments_μB": {"Cr": [2.76, -2.76]}, "list_of_orders": [{"order": "the ground state's order (spins opposed in none of the Cr–Cr pairs at 5.85 Å and half at 6.18 Å)", "energy_meV_per_magnetic_atom": -1.3}, {"order": "spins opposed in half of the Cr–Cr pairs at 5.85 Å and half at 6.18 Å", "energy_meV_per_magnetic_atom": -1.1}, {"order": "spins opposed in all of the Cr–Cr pairs at 5.85 Å and half at 6.18 Å", "energy_meV_per_magnetic_atom": -1.0}, {"order": "spins opposed in all of the Cr–Cr pairs at 5.85 Å and none at 6.18 Å", "energy_meV_per_magnetic_atom": -0.7}, {"order": "parallel spins", "energy_meV_per_magnetic_atom": 0}]}, "ground_state": {"method": "r²SCAN+rVV10", "program": "dft", "energy_above_hull_meV_per_atom": 0}, "notes_on_the_results": {"notes": ["By their coarse meshes of k-points, the list's energies can be several meV off.", "Spins are parallel out to 5.85 Å, and opposed in half of the Cr–Cr pairs at 6.18 Å and in all at 6.78 Å. The spins form alternating (110) layers, 5.7 Å apart.", "This is the lowest state found from 15 collinear starts. The list's distances and energies, per Cr, are from rougher runs with fewer k-points, on the structure relaxed from parallel spins. With the full k-points, and relaxed only where that promised a gain, this state lies 1.2 meV per Cr below parallel spins. Relaxing this order promised next to no gain, so its structure is the one to which the parallel start relaxed. The list leaves out further states, from −0.4 up."]}}